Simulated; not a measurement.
{"film": "amorphous In–Ga–Zn oxide (In:Ga:Zn = 5:1:6)", "defect": "an oxygen vacancy", "series": "Oxygen vacancies in amorphous In–Ga–Zn oxide (In:Ga:Zn = 5:1:6), from site to site", "method": "Plane-wave PAW DFT in our DFT code, at the one k-point (¼, ¼, ¼) and at the film's own fixed lattice. r²SCAN found the structures, with the middle of a smooth cutoff at 330 eV in the searches and then at 540 eV. HSE06, DD-PBE0 and HISS are single points at those structures, at 510 eV. DD-PBE0 has 1/ε∞ = 0.256 of exact exchange, by the film's calculated ε∞, and HISS is a double range-separated hybrid. An even number of electrons was relaxed without spin, and then tested for a lower magnetic state in r²SCAN, but in the hybrids only at saddles with a narrow gap. \"HSE06, relaxed\" is no single point, but has each structure converged again in HSE06. At each charge DFT relaxed starting structures about the site, and for a full shell that stayed there a learned potential proposed more. The lowest form at the site was taken, which needn't be the lowest in the cell. Where hops were searched, it then settled, step by step, into any lower minimum that it reaches with its electrons kept, either over less than 0.2 eV or, if that minimum is no hop away, by a way no higher than its lowest hop. Values are for the settled form unless they say otherwise. A vacancy lies at that O site of the perfect film which is left over when all O are matched to those by the least movement, so it can move while trapped electrons stay on some of the same metals. An ionised one often settles at another site, and its main level then includes that move. Annealing, which wasn't done, would let an ionised one find lower sites and the glass close up further about it, and so raise its levels. A hop moves an O or H by over 1.5 Å to another site, or changes what an H is bonded to. It keeps any trapped electrons at every minimum and saddle on its way, and in r²SCAN has a barrier back of at least 0.15 eV. Its barrier is r²SCAN's highest saddle over the start, with no zero-point energy or correction for images. Where it has several, those within 0.1 eV of that one were tested too, and some lower ones, as where its prefactor is large. Its rate adds the waiting time over any of them that lengthens the wait by a quarter or more in some method. An untested one may still be the slowest. A rate is along that one way, and counts no time in any minimum but the start. A hop's end may fall further. A single hop may be undone, so these aren't the activation energies of diffusion. Climbing-image nudged elastic bands (NEBs) ran towards the likeliest neighbouring minima. A saddle was sought at each hump, and any that converged was relaxed down both sides, until saddles, or NEBs with no hump, joined the two ends, or a few rounds had run. The lowest hops found are given, with each sort of end in turn. Rates are from harmonic transition-state theory with quantum modes and no thermal expansion, times Skodje and Truhlar's tunnelling factor for a parabolic barrier. A prefactor is one saddle's rate divided by exp(−barrier/kT), so it includes the zero-point energy, which the barrier leaves out. Every method's rate has r²SCAN's prefactor, in which any other mode within 15 cm⁻¹ of zero counts as 15. The modes are the whole cell's, at the lower cutoff. Structures and charges are r²SCAN's. In, Ga and Zn count as bonded to O within 2.65, 2.35 and 2.5 Å, and to H within 2.45, 2.2 and 2.25. A bond to O is broken or made if it passes that by 0.15 Å on both sides. Coordinates are in Å from the O, the vacant site, the H or the middle of two H.", "film's_making": "The film is modelled by 7 cubic, periodic and stoichiometric cells of 162 atoms, with no surface and no hydrogen of their own. A learned potential cooled each from a melt, at 10 K/ps from 1,900 to 700 K, at no pressure. 1 more of this film's cells was dropped for beginning to crystallise. r²SCAN relaxed the cells to zero pressure, though a cube keeps a shear stress of about 1 GPa, and aged them: it put a vacancy (neutral, and +2) or a proton at each O, or a hydride beside each metal atom, relaxed, undid that and relaxed again, and kept any form that was over 0.04 eV lower with no O–O or metal–metal bond. A wider search can still find lower ones. A sputtered or ALD film isn't made so, and its structure may differ.", "known_errors": "At 34 sites r²SCAN's search was repeated with twice the effort and another seed. Of their 50 lowest barriers, 37 stayed within 0.05 eV. The rest moved by a median of 24%, and three several-fold, mostly as the defect began in another form. At the full cutoff and with opposite finite differences, 12 hops' r²SCAN prefactors moved by 0.08 of a decade (root mean square; 20%), but the harmonic approximation itself wasn't tested. Converged again in cells eight times as large, in r²SCAN at the lower cutoff, 61 barriers moved by 0.10 eV (root mean square; 12% of their mean), and most where the defect rearranges the film widely. Nine more had saddles whose filled level lay over r²SCAN's conduction edge or within 0.3 eV of it, and at least four of those ionised. Even with their electrons kept at the defect, the nine fell by 25% on average (17% in HSE06 at those structures), and two by over 75%. At the same structures, 31 r²SCAN barriers differed in VASP by 0.05 eV (root mean square; 6%). Against the RPA at the same structures, 36 barriers of defects with H were on average 12% lower in r²SCAN, and 7 to 8% in HSE06 and DD-PBE0, while HISS's scattered by 12%. For 24 of bare vacancies, the root mean square difference was 5% in HSE06 and DD-PBE0, 10% in r²SCAN and 14% in HISS. ", "lab_check": "We found no measured barrier or rate that is known to be this defect's, so these values are unchecked. Models of films' anneals and transistors' drift that were built on like calculations have missed their tests against measurements.", "cell": {"atoms": "In30 Ga6 Zn36 O90", "side_Å": 12.78, "film's_density_g/cm³": 6.14}, "site": "cell 5, site 123 (In3Ga), an O that was chosen at random, apart from its cell's others", "charges": [{"charge": "+2", "start": {"vacant_O_site_in_the_perfect_film": {"its_metals_(and_how_many_O_each_has)": "Ga at 1.83 Å (4 O), In at 2.17 Å (5 O), In at 2.20 Å (5 O), In at 2.65 Å (5 O)", "Bader_charge_e": -1.31, "electron's_potential_energy_over_the_mean_at_O_eV": 0.4}}, "search": "9 relaxations at neighbouring places, 19 NEBs and 17 saddles", "hops": [{"hop": "the vacancy moves", "saddles_on_the_way": 2, "at_the_highest": "a rearrangement on the way", "film's_change": {"furthest_move": "O by 2.22 Å", "move_over_0.5_Å": "4 O, 1 Ga and 3 Zn", "bonds_broken": "2 In–O, 1 Ga–O and 3 Zn–O", "bonds_made": "1 In–O, 1 Ga–O and 2 Zn–O"}, "saddle": {"its_unstable_mode_moves_most": "Ga", "moving_O's_metals": "Ga at 1.81 Å (3 O), In at 2.10 Å (4 O), In at 2.24 Å (5 O)", "atoms_within_3.5_Å_of_the_moving_O_xyz": "O 0.00 0.00 0.00; Ga 1.53 -0.07 -0.96; In -1.29 1.44 0.81; In -0.12 -2.23 0.24; O 1.91 -1.79 -0.49; O -1.02 0.69 2.64; O 1.58 0.79 -2.52; O -2.07 -2.40 -0.52; O -0.06 -2.26 2.30; O -3.20 0.79 0.25; Zn -3.11 -0.79 -0.98; O -0.97 3.21 -0.15; O 0.17 -1.93 -2.84", "imaginary_wavenumber_cm⁻¹": 71}, "end": {"metals_about_the_emptied_site": "In2GaZn"}, "end_over_the_start_eV": {"r²SCAN": -0.04, "HSE06": 0.07, "DD-PBE0": 0.07, "HISS": 0.09, "HSE06, relaxed": 0.06}, "barrier_eV": {"r²SCAN": 0.48, "HSE06": 0.51, "DD-PBE0": 0.51, "HISS": 0.5, "HSE06, relaxed": 0.52}, "barrier's_range_across_methods": {"eV": 0.04, "percent_of_their_mean": 7}, "zero-point_change_eV": 0.0, "rates": {"100 °C": {"prefactor_THz": 12.0, "log10_of_the_rate_per_second": {"r²SCAN": 6.6, "HSE06": 6.2, "DD-PBE0": 6.3, "HISS": 6.4, "HSE06, relaxed": 6.1}, "range_in_decades": 0.5}, "250 °C": {"prefactor_THz": 13.0, "log10_of_the_rate_per_second": {"r²SCAN": 8.5, "HSE06": 8.2, "DD-PBE0": 8.2, "HISS": 8.3, "HSE06, relaxed": 8.1}, "range_in_decades": 0.3}, "400 °C": {"prefactor_THz": 13.0, "log10_of_the_rate_per_second": {"r²SCAN": 9.5, "HSE06": 9.3, "DD-PBE0": 9.3, "HISS": 9.4, "HSE06, relaxed": 9.3}, "range_in_decades": 0.3}}}, {"hop": "the vacancy moves", "saddles_on_the_way": 2, "at_the_highest": "a rearrangement on the way", "film's_change": {"furthest_move": "O by 2.15 Å", "move_over_0.5_Å": "5 O, 1 Ga, 2 Zn and 2 In", "bonds_broken": "1 In–O, 2 Ga–O and 4 Zn–O", "bonds_made": "2 In–O, 1 Ga–O and 3 Zn–O"}, "saddle": {"its_unstable_mode_moves_most": "Ga", "moving_O's_metals": "In at 2.13 Å (5 O), In at 2.17 Å (5 O), In at 2.22 Å (5 O)", "atoms_within_3.5_Å_of_the_moving_O_xyz": "O 0.00 0.00 0.00; In -1.88 0.90 -0.47; In -0.08 -1.26 1.76; In 1.80 1.11 0.70; Ga 0.17 -0.73 -2.44; O -1.57 -1.00 -1.91; O 0.40 2.67 0.65; O 1.47 -0.04 2.53; O -0.67 -2.99 0.72; O 1.00 -2.27 -1.94; O 3.31 0.40 -0.47; O -1.52 2.58 -1.59", "imaginary_wavenumber_cm⁻¹": 108}, "end": {"metals_about_the_emptied_site": "In3"}, "end_over_the_start_eV": {"r²SCAN": 0.53, "HSE06": 0.71, "DD-PBE0": 0.71, "HISS": 0.92, "HSE06, relaxed": 0.7}, "barrier_eV": {"r²SCAN": 0.76, "HSE06": 0.93, "DD-PBE0": 0.94, "HISS": 1.16, "HSE06, relaxed": 0.93}, "barrier's_range_across_methods": {"eV": 0.4, "percent_of_their_mean": 42}, "zero-point_change_eV": -0.09, "rates": {"100 °C": {"prefactor_THz": 510.0, "log10_of_the_rate_per_second": {"r²SCAN": 4.4, "HSE06": 2.1, "DD-PBE0": 2.0, "HISS": -0.9, "HSE06, relaxed": 2.2}, "range_in_decades": 5.4}, "250 °C": {"prefactor_THz": 370.0, "log10_of_the_rate_per_second": {"r²SCAN": 7.3, "HSE06": 5.6, "DD-PBE0": 5.5, "HISS": 3.4, "HSE06, relaxed": 5.6}, "range_in_decades": 3.8}, "400 °C": {"prefactor_THz": 330.0, "log10_of_the_rate_per_second": {"r²SCAN": 8.8, "HSE06": 7.5, "DD-PBE0": 7.5, "HISS": 5.8, "HSE06, relaxed": 7.6}, "range_in_decades": 3.0}}}, {"hop": "the vacancy moves", "saddles_on_the_way": 1, "film's_change": {"furthest_move": "O by 2.19 Å", "move_over_0.5_Å": "3 O and 1 Ga", "bonds_broken": "2 Ga–O and 1 Zn–O", "bonds_made": "2 In–O, 1 Ga–O and 1 Zn–O"}, "saddle": {"its_unstable_mode_moves_most": "Ga", "moving_O's_metals": "In at 2.05 Å (4 O), In at 2.19 Å (5 O), In at 2.22 Å (4 O)", "atoms_within_3.5_Å_of_the_moving_O_xyz": "O 0.00 0.00 0.00; In 1.40 -0.10 1.49; In -2.16 -0.25 0.25; In -0.08 2.01 -0.95; Ga -0.19 -1.85 -1.79; O -2.05 1.66 -0.58; O -1.84 -2.02 -0.96; O 1.80 1.67 -1.59; O -1.89 -0.84 2.16; O 3.05 -0.55 0.45; O 0.29 -0.67 -3.06; O 0.66 -3.23 -0.92", "imaginary_wavenumber_cm⁻¹": 104}, "end": {"metals_about_the_emptied_site": "In2Zn"}, "end_over_the_start_eV": {"r²SCAN": 0.59, "HSE06": 0.67, "DD-PBE0": 0.67, "HISS": 0.75}, "barrier_eV": {"r²SCAN": 0.98, "HSE06": 1.07, "DD-PBE0": 1.08, "HISS": 1.19, "HSE06, relaxed": 1.06}, "barrier's_range_across_methods": {"eV": 0.2, "percent_of_their_mean": 19}, "zero-point_change_eV": -0.06, "rates": {"100 °C": {"prefactor_THz": 360.0, "log10_of_the_rate_per_second": {"r²SCAN": 1.3, "HSE06": 0.1, "DD-PBE0": 0.0, "HISS": -1.5, "HSE06, relaxed": 0.2}, "range_in_decades": 2.7}, "250 °C": {"prefactor_THz": 330.0, "log10_of_the_rate_per_second": {"r²SCAN": 5.0, "HSE06": 4.2, "DD-PBE0": 4.2, "HISS": 3.1, "HSE06, relaxed": 4.3}, "range_in_decades": 1.9}, "400 °C": {"prefactor_THz": 310.0, "log10_of_the_rate_per_second": {"r²SCAN": 7.1, "HSE06": 6.5, "DD-PBE0": 6.4, "HISS": 5.6, "HSE06, relaxed": 6.5}, "range_in_decades": 1.5}}, "notes": ["At the end, relaxing in HSE06 led to another structure, with a move of 0.7 Å, so that has no value."]}]}], "note_on_the_runs": "A run of rough relaxations has up to four, with the time of all and the steps of the longest.", "run_times": ["rough r²SCAN relaxations of a search, in our DFT code, 6 runs (161 atoms): 61 to 346 s each on 8 vCPUs (AMD EPYC, Intel Xeon).", "rough r²SCAN bands, with their saddles and descents, in our DFT code, 30 runs (161 atoms): 92 to 1,036 s each on 8 vCPUs (AMD EPYC, Intel Xeon).", "r²SCAN saddle search and single point, in our DFT code, 3 runs (161 atoms): 159 to 233 s each on 8 vCPUs (AMD EPYC).", "single points in HSE06, DD-PBE0, HISS, with the search for lower states, in our DFT code, 6 runs (161 atoms): 36 to 38 s each on one H200.", "HSE06 saddle search and single point, in our DFT code (161 atoms): 27 s on one H100.", "r²SCAN relaxation and single point, in our DFT code, 4 runs (161 atoms): 143 to 224 s each on 8 vCPUs (AMD EPYC).", "HSE06 relaxation and single point, in our DFT code, 3 runs (161 atoms): 20 to 22 s each on one H200.", "the whole cell's rough r²SCAN force constants, by finite differences, in our DFT code, 4 runs (161 atoms): 147 to 165 s each on one H200.", "HSE06 saddle search and single point, in our DFT code, 2 runs (161 atoms): 26 s each on one H200.", "the whole cell's rough r²SCAN force constants, by finite differences, in our DFT code (161 atoms): 159 s on one H100.", "single points in r²SCAN, HSE06, DD-PBE0, HISS, with the search for lower states, in our DFT code, 2 runs (161 atoms): 45 to 48 s each on one H100."]}